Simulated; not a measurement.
{"material": "amorphous Si₄₁Sc₂₂Ta₂₁La₁₆ oxynitride with 9% N", "family": "silicate, aluminate and oxynitride glasses", "design": {"Al": 0, "Mg": 0, "Sr": 0, "La": 16, "Y": 0, "Sc": 22, "Ta": 21, "Ti": 0, "nitrogen": 9}, "nominal_atomic_percent": {"Si": 14.47, "Sc": 7.77, "Ta": 7.41, "La": 5.65, "O": 58.87, "N": 5.82}, "method": "One small cell of this glass, which a learned potential quenched from the melt. r²SCAN in the DFT code relaxed the atoms without spin, in a cell whose volume the potential had set, and HSE06 was run on the result. A gap lies between a cell's highest filled and lowest empty levels at Γ, so tail and defect states count. The formation energy is from the elements' crystals and O₂ and N₂ molecules, with no correction. The quench is many orders of magnitude faster than any real melt's, and the glass has no hydrogen or pores, so a deposited film may be denser or lighter. This composition may crystallise, unmix or lose nitrogen when it is really melted.", "check_against_measurements": "None of these values has been checked against measurements.", "atoms_in_the_cell": {"La": 5, "N": 5, "O": 48, "Sc": 6, "Si": 12, "Ta": 6}, "shows_crystalline_order": false, "formation_energy_ev_per_atom": -3.027, "r2scan_gap_ev": 3.524, "hse06_gap_ev": 4.529, "relaxation": {"converged": true, "steps": 8, "energy_change_ev": -0.262, "largest_force_left_ev_per_angstrom": 0.051}, "structure_from_the_learned_potential": {"cubic_cell_side_angstrom": 10.458, "positions_angstrom": {"La": [[2.679, 3.794, 0.245], [8.873, 0.341, 9.913], [0.41, 7.223, 4.277], [1.773, 8.539, 8.199], [3.957, 2.136, 3.947]], "N": [[3.4, 8.834, 1.83], [3.504, 1.268, 0.527], [8.926, 4.717, 7.946], [9.913, 7.479, 9.383], [5.925, 8.291, 3.367]], "O": [[7.317, 2.562, 7.467], [8.145, 9.801, 1.711], [2.315, 6.528, 2.64], [7.615, 4.166, 5.49], [9.491, 2.616, 9.771], [9.268, 1.783, 2.567], [5.28, 1.081, 8.524], [10.282, 0.187, 5.389], [5.777, 6.934, 5.905], [10.26, 2.455, 7.154], [2.496, 2.853, 6.047], [1.221, 1.906, 4.038], [9.783, 7.497, 1.818], [8.796, 8.429, 4.102], [3.14, 4.034, 2.852], [2.153, 5.536, 4.972], [4.099, 10.373, 3.91], [3.523, 3.552, 8.485], [5.97, 9.483, 7.059], [2.12, 0.436, 7.062], [5.621, 10.308, 1.748], [7.243, 6.171, 3.833], [7.077, 6.988, 1.07], [5.142, 3.896, 0.535], [7.387, 0.533, 5.043], [0.96, 10.158, 9.799], [6.228, 2.497, 2.668], [1.029, 6.288, 7.458], [3.728, 6.187, 7.447], [3.99, 6.308, 0.576], [0.216, 5.359, 0.651], [6.693, 1.644, 0.258], [1.641, 7.596, 0.361], [1.025, 0.218, 2.045], [5.818, 7.22, 8.606], [8.243, 0.123, 7.644], [6.194, 4.938, 7.615], [0.873, 2.822, 1.567], [4.596, 5.914, 3.858], [1.063, 4.009, 8.761], [3.705, 9.493, 9.676], [8.002, 7.918, 7.475], [5.04, 1.804, 6.024], [9.297, 6.117, 5.55], [7.568, 4.138, 0.922], [6.725, 9.451, 9.62], [10.412, 8.291, 6.546], [9.377, 4.756, 3.345]], "Sc": [[7.464, 0.864, 2.987], [8.805, 9.433, 5.952], [9.531, 3.915, 1.435], [2.337, 4.738, 7.19], [3.667, 1.889, 7.541], [5.92, 5.777, 0.066]], "Si": [[6.695, 8.597, 8.22], [5.306, 6.28, 7.314], [6.389, 3.029, 1.111], [7.537, 4.112, 7.137], [4.721, 9.385, 2.797], [10.034, 3.461, 8.484], [0.453, 1.649, 2.609], [3.061, 5.419, 3.648], [0.046, 6.953, 0.417], [8.405, 5.207, 4.531], [5.812, 6.884, 4.285], [2.969, 7.296, 1.318]], "Ta": [[9.615, 6.659, 7.672], [6.587, 0.902, 6.781], [2.331, 10.219, 0.66], [7.87, 8.085, 2.395], [0.959, 1.51, 5.994], [5.125, 0.306, 10.278]]}}, "structure_relaxed_by_dft": {"cubic_cell_side_angstrom": 10.458, "positions_angstrom": {"La": [[2.653, 3.82, 0.253], [8.878, 0.422, 9.84], [0.408, 7.116, 4.357], [1.83, 8.506, 8.169], [3.946, 2.151, 3.976]], "N": [[3.368, 8.837, 1.889], [3.465, 1.242, 0.499], [8.891, 4.749, 7.958], [9.949, 7.355, 9.418], [5.96, 8.285, 3.332]], "O": [[7.3, 2.562, 7.528], [8.151, 9.799, 1.756], [2.295, 6.498, 2.646], [7.61, 4.119, 5.494], [9.513, 2.658, 9.783], [9.272, 1.783, 2.628], [5.251, 1.048, 8.488], [10.217, 0.248, 5.363], [5.794, 6.939, 5.887], [10.258, 2.494, 7.173], [2.458, 2.874, 6.089], [1.27, 1.859, 4.04], [9.807, 7.489, 1.835], [8.785, 8.396, 4.128], [3.174, 4.023, 2.81], [2.169, 5.475, 4.957], [4.228, 10.413, 3.868], [3.488, 3.585, 8.482], [5.99, 9.5, 7.029], [2.079, 0.447, 7.044], [5.628, 10.263, 1.652], [7.221, 6.122, 3.807], [7.142, 7.002, 1.046], [5.142, 3.888, 0.539], [7.331, 0.565, 5.043], [1.004, 10.101, 9.734], [6.227, 2.447, 2.638], [1.004, 6.316, 7.316], [3.708, 6.221, 7.406], [4.024, 6.324, 0.62], [0.272, 5.322, 0.715], [6.703, 1.648, 0.221], [1.663, 7.57, 0.377], [0.988, 0.223, 1.998], [5.802, 7.226, 8.57], [8.27, 0.172, 7.612], [6.143, 4.921, 7.563], [0.858, 2.823, 1.603], [4.578, 5.934, 3.851], [1.038, 4.102, 8.758], [3.74, 9.434, 9.73], [8.013, 7.947, 7.492], [5.046, 1.859, 6.045], [9.228, 6.108, 5.583], [7.568, 4.14, 0.963], [6.71, 9.465, 9.58], [10.409, 8.355, 6.578], [9.391, 4.77, 3.382]], "Sc": [[7.473, 0.888, 3.017], [8.813, 9.447, 5.949], [9.544, 3.916, 1.49], [2.315, 4.729, 7.156], [3.635, 1.927, 7.539], [5.95, 5.766, 0.175]], "Si": [[6.678, 8.596, 8.199], [5.291, 6.285, 7.289], [6.397, 3.015, 1.09], [7.511, 4.104, 7.144], [4.763, 9.389, 2.754], [10.02, 3.518, 8.495], [0.461, 1.633, 2.629], [3.062, 5.393, 3.623], [0.089, 6.907, 0.469], [8.372, 5.191, 4.547], [5.821, 6.877, 4.262], [2.977, 7.297, 1.363]], "Ta": [[9.619, 6.69, 7.691], [6.568, 0.929, 6.784], [2.319, 10.19, 0.662], [7.92, 8.094, 2.405], [0.922, 1.521, 6.006], [5.116, 0.282, 10.238]]}}, "run_times": ["a learned potential's quench at 7 K/ps in LAMMPS, 4 melts to a run, 4 runs (399 to 402 atoms): 2,473 to 3,801 s each on 4 vCPUs (AMD EPYC, Intel Xeon).", "a learned potential's quench of 6 small cells in LAMMPS (82 atoms): 240 s on 4 vCPUs (AMD EPYC).", "r²SCAN relaxation, 6 runs (77 to 82 atoms): 58 to 120 s each on 16 vCPUs (Intel Xeon).", "r²SCAN single point, 6 runs (77 to 82 atoms): 11 to 29 s each on 16 vCPUs (AMD EPYC, Intel Xeon).", "HSE06 single point, 6 runs (77 to 82 atoms): 24 to 35 s each on 16 vCPUs (Intel Xeon)."]}